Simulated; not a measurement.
{"formula": "CsMnP2S7", "space_group": "C2", "property": "orbital make-up of the electronic states", "method": {"name": "r²SCAN+rVV10, with Löwdin's projections of the states", "program": "our DFT code", "known_error": "In our tests on 61 crystals, our DFT code and VASP agreed within 0.05 eV on a centre and 1 point on a share nine times in ten, but another choice of orbitals often changes a share by 10 to 60% of itself, and typically moves a centre by 0.1 eV, or by 0.3 for an early metal's d and 0.7 for a metal's p."}, "notes": ["Our DFT code projects the states on free atoms' orbitals, made orthogonal by Löwdin's method, and our own script averages over energy, so counts and shares are approximate.", "A shell's centre is the mean energy of the middle 80% of its filled states, over all its element's atoms, and its marks are the means around their 10% and 90% points. Its count includes its share of the bonds, so a formally empty shell has one too.", "Energies are from the Fermi level, and states are counted down to −12 eV, or −17 for Cs 5p, P 3p and S 3p. A shell may have gaps between its marks, so its centre is a mean and needn't be a level. Weight in a distant band can pull a mark far out, and the centre too.", "Densities of states are of both spins, and are converged to about 5%, except beside narrow peaks and in dips. Those at the Fermi level are averaged over about 0.1 eV, so beside a steep edge they take in its tail.", "The empty d shell of Cs isn't projected on, though those of Ca, Sr and Ba are. So the other atoms' figures take in part of that weight, and can read up to about a fifth higher than they would beside one of those three.", "The rest of the states lies in shells that aren't named, such as most elements' outer s, or in no orbital, as between the atoms. Most metals' empty p shells aren't projected on, so their neighbours' counts and shares take in part of that weight.", "These states are calculated without spin–orbit coupling, which would split Cs 5p.", "The remaining notes are on the crystal's structure and ground state.", "r²SCAN+rVV10 can give a metal moments that are too large, or that the real one lacks, and can choose the wrong order."], "caution": "The crystal's structure or ground state is in some doubt; see the notes after the results.", "structure": {"cell": {"a": 8.637, "b": 9.65, "c": 6.642, "beta": 97.4}, "sites": [["Cs", "2a", 0, 0, 0], ["Mn", "2b", 0, 0.406, 0.5], ["P", "4c", 0.1978, 0.7578, 0.5751], ["S", "2b", 0, 0.8919, 0.5], ["S", "4c", 0.1366, 0.592, 0.7271], ["S", "4c", 0.1569, 0.3812, 0.2355], ["S", "4c", 0.1926, 0.2352, 0.6723]], "relaxed_in": "r²SCAN+rVV10", "starting_structure": "a guess, made by putting other elements into another crystal's structure, and relaxing or resizing it with learned potentials"}, "values": {"filled_shells": {"Cs 5p": {"electrons_per_atom": 6.0, "centre_eV": -8.12, "lower_mark_eV": -8.4, "upper_mark_eV": -7.7}, "Mn 3d": {"electrons_per_atom": 5.3, "centre_eV": -3.4, "lower_mark_eV": -4.9, "upper_mark_eV": -1.4}, "P 3p": {"electrons_per_atom": 2.8, "centre_eV": null, "lower_mark_eV": null, "upper_mark_eV": -4.5}, "S 3p": {"electrons_per_atom": 4.6, "centre_eV": -3.21, "lower_mark_eV": -6.7, "upper_mark_eV": -1.3}}, "states_at_the_fermi_level_per_eV_per_atom": 0.1, "mean_states_per_eV_per_atom_in_ranges_from_the_fermi_level": {"−1.5 to 0 eV": 0.34, "−0.3 to 0 eV": 0.15, "0 to 0.3 eV": 0.1, "0 to 1.5 eV": 0.089}, "shares_at_the_fermi_level_percent": {"S 3p": 63, "Mn 3d": 29, "P 3p": 2, "the rest": 5}, "states_at_the_fermi_level_per_eV_per_atom_of_its_element": {"Mn 3d": 0.34, "P 3p": 0.012, "S 3p": 0.1}}, "ground_state": {"method": "r²SCAN+rVV10", "program": "our DFT code", "energy_above_hull_meV_per_atom": 0, "magnetic_order": "ferromagnetic", "kind_of_order_is_decided_in_this_method": false}, "notes_on_the_results": {"notes": ["Part of P 3p lies far down, among the s bands, which pull its lower mark down to −13.9 eV, and can pull its centre too, which comes out at −8.49 eV, so neither is given as a value.", "Within 1.5 eV of the Fermi level the density of states, per eV and atom and averaged over about 0.1 eV, is highest (1.08) at the lower end of that range. Unaveraged, it is under 0.002, as in a gap or a very light band, from about +0.57 to +1.12 eV.", "The remaining notes are on the crystal's structure and ground state.", "The magnetic order is undecided, since the lowest states are too close to rank with confidence.", "The ground state's bands, in r²SCAN+rVV10, touch or overlap only slightly, and that functional can close a real gap."]}, "run_times": {"this_property": ["Our DFT code, r²SCAN+rVV10 single point with density of states (11 atoms, 6×6×6 k-mesh, 10×10×10 k-mesh for the density of states, spin-polarised): 3.1 min on 16 vCPUs (Intel Xeon)."]}}